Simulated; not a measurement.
{"material": "P6₃mc CdSe(10-10) on Pnnm FeP₂(010)", "family": "junctions of semiconductors and insulators", "design": {"substrate": "FeP2", "film": "CdSe", "fit": 1}, "method": "One abrupt interface between two stoichiometric slabs in vacuum, at 0 K, with the film strained to the substrate. Indices are on the axes of each space group's standard setting. Each crystal was relaxed beforehand in r²SCAN+rVV10 in VASP. The learned potential PET-MAD ranked its faces and endings, and with D3 chose the arrangement, and but for magnetic metals and some other magnets set the film's thinning and inner displacements and each slab's far face, which DFT holds as they are. r²SCAN+rVV10 in our DFT code (PAW, 480 eV, dipole correction) relaxed up to 6 Å on each side of the interface, and the same atoms of each slab alone, for up to three pairs of endings. The values are those of the pair with the highest work of separation less the cost of its two cuts, which is the potential's less what the bare slabs gain in DFT. Band edges are those of the unstrained bulk crystals in HSE06, plus any spin–orbit shift from r²SCAN in VASP, lined up by the atoms' potentials in each slab's middle, and followed to the interface along any field there.", "check_against_measurements": {"summary": "The valence offsets were compared with published measurements on 103 pairs, whatever face was measured, and the conduction offsets on 40, many of them derived from measured gaps. They were 0.91 and 0.93 eV off (root mean square). Half of the valence offsets were within 0.38 eV, but 19 missed by over 1 eV, and the worst by 3.9 eV. Sorted afterwards, those with a face that is said to be made neutral by a partly filled plane, or with a warning of a field, did no better than predicting no change, and those with a gap of over 6 eV were about 1.2 eV off. The work and the dipole are unchecked. About a fifth of the library was added after this comparison: most of its magnets, ordered alloys and semimetals, every crystal of over 24 atoms, and those with Pr, Nd or a noble gas.", "properties": {"valence offset": {"bar": "missed, with a mean error in a change of 0.92 eV, against a bar of 0.35 and 1.76 for predicting no change", "least_change_taken_as_resolved": "0.95 eV"}, "conduction offset": {"bar": "missed, with a mean error in a change of 0.70 eV, against a bar of 0.35 and 1.42 for predicting no change", "least_change_taken_as_resolved": "0.95 eV"}}}, "warnings": ["Nothing tests how far the two crystals would react in time, or whether this interface could be grown. Other faces, endings or oxygen contents can give very different values."], "caution": "Some of these results are doubtful; see the notes after them.", "substrate": {"formula": "FeP2", "space_group": "Pnnm", "lattice_lengths_A": [4.918, 5.621, 2.711], "face": "(010)", "cells_in_the_ending": 1, "outer_planes_before_relaxing": "P, Fe at 0.7 Å, P at 1.5 Å, P at 2.8 Å", "on_the_relaxed_bare_face": "each element's outermost atom lies at a depth of 0.0 Å for P and 0.9 Å for Fe", "hse06_gap_eV": 1.61, "r2scan_rvv10_gap_without_spin_orbit_coupling_eV": 0.68, "spin_orbit_coupling_included": false, "bare_ionisation_energy_eV": 6.5, "bare_electron_affinity_eV": 4.88}, "film": {"formula": "CdSe", "space_group": "P6_3mc", "lattice_lengths_A": [4.328, 4.328, 7.049], "face": "(10-10)", "cells_in_the_ending": 1, "outer_planes_before_relaxing": "CdSe, CdSe at 1.2 Å", "on_the_relaxed_bare_face": "each element's outermost atom lies at a depth of 0.0 Å for Se and 0.8 Å for Cd", "note": "The lattice lengths are the unstrained crystal's, and the bare levels the strained film's.", "hse06_gap_eV": 1.46, "r2scan_rvv10_gap_without_spin_orbit_coupling_eV": 1.08, "spin_orbit_coupling_included": true, "bare_ionisation_energy_eV": 6.22, "bare_electron_affinity_eV": 4.76}, "fit": "3 cells of CdSe(10-10) on 7 of FeP₂(010), with [0001] along [10-2], in 93.3 Å² and 240 atoms; the film is strained by +4.7% and −2.6% in the plane and −0.8% along its normal", "values": {"valence_offset_eV": -0.29, "conduction_offset_eV": -0.45, "work_of_separation_J_per_m2": 0.6, "shortest_distance_across_A": 2.33, "interface_dipole_eV": -0.57, "alignment": "staggered (type II), with the lower conduction edge in CdSe and the higher valence edge in FeP₂"}, "standard_errors": {}, "definitions": {"valence_offset_eV": "The film's valence edge less the substrate's.", "conduction_offset_eV": "The film's conduction edge less the substrate's.", "work_of_separation_J_per_m2": "The energy to part the interface into two relaxed slabs, with the film still strained.", "shortest_distance_across_A": "The shortest distance between an atom of the substrate and one of the film.", "interface_dipole_eV": "How far joining raises the film's levels against the substrate's, from where a common vacuum level puts them."}, "search": ["the learned potential PET-MAD, with D3's dispersion, relaxed 32 placings, and has a work of separation of 0.80 J/m² for this one", "FeP₂ ends, before relaxing and in one cell of its face, in P, Fe at 0.7 Å, P at 1.5 Å, P at 2.8 Å", "CdSe ends, before relaxing and in one cell of its face, in CdSe, CdSe at 1.2 Å"], "other_endings": [], "bonding": "shortest distance across 2.33 Å (Se–P, the film's atom first); contacts within 1.17 times their covalent radii and 0.7 Å of both atoms' shortest: Se–P 2.1 per nm² at 2.33–2.34 Å, Cd–P 3.2 per nm² at 2.57–2.86 Å, Cd–Fe 2.1 per nm² at 2.70–3.10 Å, Se–Fe 1.1 per nm² at 2.84 Å", "structure": {"cell_A": [[-5.422, 4.918, 0.0], [-8.132, -9.836, 0.0], [0.0, 0.0, 57.6]], "symbols": "P Fe P P Fe P P Fe P P Fe P P Fe P P Fe P P Fe P P Fe P P Fe P P Fe P P Fe P P Fe P P Fe P P Fe P P Fe P P Fe P P Fe P P Fe P P Fe P P Fe P P Fe P P Fe P P Fe P P Fe P P Fe P P Fe P P Fe P P Fe P P Fe P P Fe P P Fe P P Fe P P Fe P P Fe P P Fe P P Fe P P Fe P P Fe P P Fe P P Fe P P Fe P P Fe P P Fe P P Fe P P Fe P P Fe P P Fe P P Fe P P Fe P P Fe P P Fe P P Fe P P Fe P P Fe P P Fe P P Fe P Cd Se Cd Se Cd Se Cd Se Cd Se Cd Se Cd Se Cd Se Cd Se Cd Se Cd Se Cd Se Cd Se Cd Se Cd Se Cd Se Cd Se Cd Se Cd Se Cd Se Cd Se Cd Se Cd Se Cd Se Cd Se Cd Se Cd Se Cd Se Cd Se Cd Se Cd Se Cd Se Cd Se Cd Se Cd Se Cd Se", "substrate_atoms": 168, "positions_from_the_learned_potential_A": [[-5.42, -5.73, 7.27], [-9.49, -2.38, 8.1], [-10.84, -4.02, 8.71], [-9.49, -1.61, 10.08], [-10.84, -4.91, 10.8], [-9.49, -3.31, 11.53], [-5.42, -5.76, 12.86], [-9.49, -2.46, 13.59], [-10.84, -4.08, 14.32], [-9.49, -1.62, 15.67], [-10.84, -4.92, 16.4], [-9.49, -3.3, 17.13], [-5.42, -5.76, 18.48], [-9.49, -2.46, 19.21], [-10.84, -4.08, 19.95], [-9.49, -1.62, 21.29], [-10.84, -4.92, 22.02], [-9.49, -3.3, 22.76], [-5.42, -5.75, 24.11], [-9.49, -2.45, 24.84], [-10.83, -4.08, 25.51], [-9.52, -1.54, 26.94], [-10.82, -4.89, 27.49], [-9.55, -3.27, 28.31], [-8.13, -0.81, 7.27], [-6.78, -2.38, 8.1], [-8.13, -4.02, 8.71], [-6.78, -1.61, 10.08], [-8.13, -4.91, 10.8], [-6.78, -3.31, 11.53], [-8.13, -0.84, 12.86], [-6.78, -2.46, 13.59], [-8.13, -4.08, 14.32], [-6.78, -1.62, 15.67], [-8.13, -4.92, 16.4], [-6.78, -3.3, 17.13], [-8.13, -0.84, 18.48], [-6.78, -2.46, 19.21], [-8.13, -4.08, 19.95], [-6.78, -1.62, 21.29], [-8.13, -4.92, 22.02], [-6.78, -3.3, 22.76], [-8.14, -0.84, 24.09], [-6.79, -2.44, 24.81], [-8.13, -4.07, 25.54], [-6.8, -1.51, 26.83], [-8.11, -4.83, 27.54], [-6.85, -3.13, 28.28], [-2.71, -0.81, 7.27], [-6.78, 2.54, 8.1], [-8.13, 0.9, 8.71], [-1.36, -1.61, 10.08], [-8.13, 0.01, 10.8], [-6.78, 1.61, 11.53], [-2.71, -0.84, 12.86], [-6.78, 2.46, 13.59], [-8.13, 0.84, 14.32], [-1.36, -1.62, 15.67], [-8.13, 0.0, 16.4], [-6.78, 1.62, 17.13], [-2.71, -0.84, 18.48], [-6.78, 2.46, 19.21], [-8.13, 0.84, 19.95], [-1.36, -1.62, 21.29], [-8.13, 0.0, 22.02], [-6.78, 1.62, 22.76], [-2.72, -0.86, 24.07], [-6.78, 2.46, 24.8], [-8.15, 0.86, 25.54], [-1.35, -1.58, 26.85], [-8.13, 0.1, 27.55], [-6.75, 1.68, 28.36], [-5.42, -0.81, 7.27], [-4.07, -2.38, 8.1], [-5.42, -4.02, 8.71], [-4.07, -1.61, 10.08], [-5.42, -4.91, 10.8], [-4.07, -3.31, 11.53], [-5.42, -0.84, 12.86], [-4.07, -2.46, 13.59], [-5.42, -4.08, 14.32], [-4.07, -1.62, 15.67], [-5.42, -4.92, 16.4], [-4.07, -3.3, 17.13], [-5.42, -0.84, 18.48], [-4.07, -2.46, 19.21], [-5.42, -4.08, 19.95], [-4.07, -1.62, 21.29], [-5.42, -4.92, 22.02], [-4.07, -3.3, 22.76], [-5.43, -0.85, 24.07], [-4.08, -2.46, 24.82], [-5.44, -4.06, 25.57], [-4.1, -1.53, 26.86], [-5.49, -4.82, 27.66], [-4.05, -3.24, 28.25], [-5.42, 4.11, 7.27], [-4.07, 2.54, 8.1], [-5.42, 0.9, 8.71], [-4.07, 3.31, 10.08], [-5.42, 0.01, 10.8], [-4.07, 1.61, 11.53], [-5.42, 4.08, 12.86], [-4.07, 2.46, 13.59], [-5.42, 0.84, 14.32], [-4.07, 3.3, 15.67], [-5.42, 0.0, 16.4], [-4.07, 1.62, 17.13], [-5.42, 4.08, 18.48], [-4.07, 2.46, 19.21], [-5.42, 0.84, 19.95], [-4.07, 3.3, 21.29], [-5.42, 0.0, 22.02], [-4.07, 1.62, 22.76], [-5.41, 4.06, 24.06], [-4.05, 2.45, 24.79], [-5.43, 0.86, 25.51], [-4.02, 3.32, 26.81], [-5.44, 0.1, 27.52], [-4.06, 1.67, 28.26], [-10.84, -5.73, 7.27], [-9.49, -7.3, 8.1], [-2.71, 0.9, 8.71], [-9.49, -6.53, 10.08], [-2.71, 0.01, 10.8], [-9.49, -8.23, 11.53], [-10.84, -5.76, 12.86], [-9.49, -7.38, 13.59], [-2.71, 0.84, 14.32], [-9.49, -6.54, 15.67], [-2.71, 0.0, 16.4], [-9.49, -8.22, 17.13], [-10.84, -5.76, 18.48], [-9.49, -7.38, 19.21], [-2.71, 0.84, 19.95], [-9.49, -6.54, 21.29], [-2.71, 0.0, 22.02], [-9.49, -8.22, 22.76], [-10.83, -5.78, 24.07], [-9.47, -7.4, 24.85], [-2.71, 0.84, 25.51], [-9.45, -6.5, 26.97], [-2.72, 0.05, 27.49], [-9.43, -8.35, 28.28], [-8.13, -5.73, 7.27], [-6.78, -7.3, 8.1], [-8.13, -8.94, 8.71], [-6.78, -6.53, 10.08], [-8.13, -9.83, 10.8], [-12.2, -3.31, 11.53], [-8.13, -5.76, 12.86], [-6.78, -7.38, 13.59], [-8.13, -9.0, 14.32], [-6.78, -6.54, 15.67], [0.0, 0.0, 16.4], [-12.2, -3.3, 17.13], [-8.13, -5.76, 18.48], [-6.78, -7.38, 19.21], [-8.13, -9.0, 19.95], [-6.78, -6.54, 21.29], [0.0, 0.0, 22.02], [-12.2, -3.3, 22.76], [-8.13, -5.77, 24.09], [-6.77, -7.37, 24.83], [-8.11, -9.01, 25.51], [-6.77, -6.52, 26.92], [-13.5, -4.91, 27.47], [-12.15, -3.34, 28.36], [-2.76, -3.13, 49.5], [-6.43, 0.16, 50.33], [-4.5, 1.32, 48.99], [-2.49, -0.59, 48.9], [-4.49, -4.47, 46.4], [-7.96, -1.38, 46.47], [-5.88, -0.34, 45.21], [-3.91, -2.18, 45.2], [-3.17, -2.8, 42.73], [-6.62, 0.29, 42.74], [-4.52, 1.3, 41.49], [-2.56, -0.54, 41.48], [-4.53, -4.44, 39.01], [-7.98, -1.35, 39.02], [-5.88, -0.34, 37.77], [-3.91, -2.18, 37.76], [-3.17, -2.8, 35.29], [-6.62, 0.29, 35.3], [-4.47, 1.27, 34.14], [-2.55, -0.55, 33.95], [-4.57, -4.47, 31.68], [-8.04, -1.33, 31.7], [-6.19, -0.35, 30.13], [-4.09, -2.17, 30.34], [-5.47, -6.41, 49.5], [-9.14, -3.12, 50.33], [-7.21, -1.96, 48.99], [-5.2, -3.87, 48.9], [-7.2, -7.75, 46.4], [-10.67, -4.66, 46.47], [-8.59, -3.62, 45.21], [-6.62, -5.45, 45.2], [-5.88, -6.08, 42.73], [-9.33, -2.99, 42.74], [-7.23, -1.98, 41.49], [-5.27, -3.82, 41.48], [-7.24, -7.72, 39.01], [-10.69, -4.63, 39.02], [-8.59, -3.62, 37.77], [-6.62, -5.45, 37.76], [-5.88, -6.08, 35.29], [-9.33, -2.99, 35.3], [-7.22, -1.97, 34.13], [-5.3, -3.79, 34.09], [-6.97, -7.71, 31.34], [-10.71, -4.79, 31.65], [-8.51, -3.68, 30.65], [-6.48, -5.42, 30.14], [-8.18, -9.69, 49.5], [-11.85, -6.4, 50.33], [-9.92, -5.24, 48.99], [-7.92, -7.15, 48.9], [-1.78, -1.19, 46.4], [-5.24, 1.9, 46.47], [-11.3, -6.9, 45.21], [-9.33, -8.73, 45.2], [-8.59, -9.36, 42.73], [-12.04, -6.27, 42.74], [-9.94, -5.26, 41.49], [-7.98, -7.09, 41.48], [-1.82, -1.16, 39.01], [-5.27, 1.93, 39.02], [-11.3, -6.9, 37.77], [-9.33, -8.73, 37.76], [-8.59, -9.36, 35.29], [-12.04, -6.27, 35.3], [-9.85, -5.35, 34.13], [-7.89, -7.14, 33.91], [-1.82, -1.17, 31.42], [-5.55, 1.77, 31.78], [-3.66, 2.98, 30.44], [-9.49, -8.42, 30.61]], "relaxed_positions_A": [[-5.42, -5.73, 7.27], [-9.49, -2.38, 8.1], [-10.84, -4.02, 8.71], [-9.49, -1.61, 10.08], [-10.84, -4.91, 10.8], [-9.49, -3.31, 11.53], [-5.42, -5.76, 12.86], [-9.49, -2.46, 13.59], [-10.84, -4.08, 14.32], [-9.49, -1.62, 15.67], [-10.84, -4.92, 16.4], [-9.49, -3.3, 17.13], [-5.42, -5.76, 18.48], [-9.49, -2.46, 19.21], [-10.84, -4.08, 19.95], [-9.49, -1.62, 21.29], [-10.84, -4.92, 22.02], [-9.49, -3.3, 22.76], [-5.42, -5.76, 24.12], [-9.49, -2.45, 24.86], [-10.83, -4.08, 25.54], [-9.48, -1.56, 27.0], [-10.84, -4.9, 27.52], [-9.49, -3.32, 28.36], [-8.13, -0.81, 7.27], [-6.78, -2.38, 8.1], [-8.13, -4.02, 8.71], [-6.78, -1.61, 10.08], [-8.13, -4.91, 10.8], [-6.78, -3.31, 11.53], [-8.13, -0.84, 12.86], [-6.78, -2.46, 13.59], [-8.13, -4.08, 14.32], [-6.78, -1.62, 15.67], [-8.13, -4.92, 16.4], [-6.78, -3.3, 17.13], [-8.13, -0.84, 18.48], [-6.78, -2.46, 19.21], [-8.13, -4.08, 19.95], [-6.78, -1.62, 21.29], [-8.13, -4.92, 22.02], [-6.78, -3.3, 22.76], [-8.13, -0.84, 24.1], [-6.78, -2.45, 24.82], [-8.12, -4.07, 25.55], [-6.78, -1.57, 26.86], [-8.11, -4.88, 27.54], [-6.83, -3.17, 28.35], [-2.71, -0.81, 7.27], [-6.78, 2.54, 8.1], [-8.13, 0.9, 8.71], [-1.36, -1.61, 10.08], [-8.13, 0.01, 10.8], [-6.78, 1.61, 11.53], [-2.71, -0.84, 12.86], [-6.78, 2.46, 13.59], [-8.13, 0.84, 14.32], [-1.36, -1.62, 15.67], [-8.13, 0.0, 16.4], [-6.78, 1.62, 17.13], [-2.71, -0.84, 18.48], [-6.78, 2.46, 19.21], [-8.13, 0.84, 19.95], [-1.36, -1.62, 21.29], [-8.13, 0.0, 22.02], [-6.78, 1.62, 22.76], [-2.72, -0.86, 24.08], [-6.78, 2.47, 24.81], [-8.13, 0.86, 25.57], [-1.37, -1.6, 26.87], [-8.06, 0.1, 27.61], [-6.71, 1.73, 28.46], [-5.42, -0.81, 7.27], [-4.07, -2.38, 8.1], [-5.42, -4.02, 8.71], [-4.07, -1.61, 10.08], [-5.42, -4.91, 10.8], [-4.07, -3.31, 11.53], [-5.42, -0.84, 12.86], [-4.07, -2.46, 13.59], [-5.42, -4.08, 14.32], [-4.07, -1.62, 15.67], [-5.42, -4.92, 16.4], [-4.07, -3.3, 17.13], [-5.42, -0.84, 18.48], [-4.07, -2.46, 19.21], [-5.42, -4.08, 19.95], [-4.07, -1.62, 21.29], [-5.42, -4.92, 22.02], [-4.07, -3.3, 22.76], [-5.43, -0.85, 24.07], [-4.08, -2.47, 24.85], [-5.44, -4.07, 25.6], [-4.11, -1.55, 26.91], [-5.48, -4.83, 27.68], [-4.03, -3.29, 28.28], [-5.42, 4.11, 7.27], [-4.07, 2.54, 8.1], [-5.42, 0.9, 8.71], [-4.07, 3.31, 10.08], [-5.42, 0.01, 10.8], [-4.07, 1.61, 11.53], [-5.42, 4.08, 12.86], [-4.07, 2.46, 13.59], [-5.42, 0.84, 14.32], [-4.07, 3.3, 15.67], [-5.42, 0.0, 16.4], [-4.07, 1.62, 17.13], [-5.42, 4.08, 18.48], [-4.07, 2.46, 19.21], [-5.42, 0.84, 19.95], [-4.07, 3.3, 21.29], [-5.42, 0.0, 22.02], [-4.07, 1.62, 22.76], [-5.42, 4.06, 24.07], [-4.06, 2.46, 24.8], [-5.43, 0.85, 25.52], [-4.04, 3.29, 26.84], [-5.46, 0.08, 27.54], [-4.12, 1.65, 28.32], [-10.84, -5.73, 7.27], [-9.49, -7.3, 8.1], [-2.71, 0.9, 8.71], [-9.49, -6.53, 10.08], [-2.71, 0.01, 10.8], [-9.49, -8.23, 11.53], [-10.84, -5.76, 12.86], [-9.49, -7.38, 13.59], [-2.71, 0.84, 14.32], [-9.49, -6.54, 15.67], [-2.71, 0.0, 16.4], [-9.49, -8.22, 17.13], [-10.84, -5.76, 18.48], [-9.49, -7.38, 19.21], [-2.71, 0.84, 19.95], [-9.49, -6.54, 21.29], [-2.71, 0.0, 22.02], [-9.49, -8.22, 22.76], [-10.83, -5.78, 24.08], [-9.47, -7.41, 24.87], [-2.73, 0.84, 25.53], [-9.46, -6.49, 26.96], [-2.75, 0.06, 27.53], [-9.44, -8.35, 28.26], [-8.13, -5.73, 7.27], [-6.78, -7.3, 8.1], [-8.13, -8.94, 8.71], [-6.78, -6.53, 10.08], [-8.13, -9.83, 10.8], [-12.2, -3.31, 11.53], [-8.13, -5.76, 12.86], [-6.78, -7.38, 13.59], [-8.13, -9.0, 14.32], [-6.78, -6.54, 15.67], [0.0, 0.0, 16.4], [-12.2, -3.3, 17.13], [-8.13, -5.76, 18.48], [-6.78, -7.38, 19.21], [-8.13, -9.0, 19.95], [-6.78, -6.54, 21.29], [0.0, 0.0, 22.02], [-12.2, -3.3, 22.76], [-8.12, -5.78, 24.1], [-6.76, -7.38, 24.84], [-8.1, -9.01, 25.52], [-6.75, -6.55, 26.94], [-13.5, -4.91, 27.5], [-12.15, -3.37, 28.4], [-2.75, -3.24, 49.58], [-6.42, 0.05, 50.41], [-4.49, 1.21, 49.07], [-2.49, -0.69, 48.98], [-4.48, -4.57, 46.47], [-7.95, -1.48, 46.55], [-5.87, -0.45, 45.29], [-3.91, -2.28, 45.28], [-3.16, -2.91, 42.81], [-6.61, 0.18, 42.82], [-4.51, 1.19, 41.57], [-2.55, -0.64, 41.56], [-4.52, -4.55, 39.09], [-7.97, -1.46, 39.1], [-5.87, -0.45, 37.85], [-3.91, -2.28, 37.84], [-3.16, -2.91, 35.37], [-6.61, 0.18, 35.38], [-4.44, 1.15, 34.21], [-2.51, -0.67, 34.0], [-4.59, -4.61, 31.76], [-8.04, -1.44, 31.81], [-6.25, -0.62, 30.02], [-4.08, -2.34, 30.41], [-5.47, -6.52, 49.58], [-9.13, -3.22, 50.41], [-7.2, -2.06, 49.07], [-5.2, -3.97, 48.98], [-7.19, -7.85, 46.47], [-10.66, -4.76, 46.55], [-8.58, -3.73, 45.29], [-6.62, -5.56, 45.28], [-5.87, -6.19, 42.81], [-9.32, -3.1, 42.82], [-7.22, -2.09, 41.57], [-5.26, -3.92, 41.56], [-7.23, -7.83, 39.09], [-10.68, -4.74, 39.1], [-8.58, -3.73, 37.85], [-6.62, -5.56, 37.84], [-5.87, -6.19, 35.37], [-9.32, -3.1, 35.38], [-7.2, -2.07, 34.22], [-5.29, -3.9, 34.18], [-7.02, -7.79, 31.38], [-10.81, -4.93, 31.75], [-8.63, -3.76, 30.77], [-6.55, -5.46, 30.24], [-8.18, -9.79, 49.58], [-11.84, -6.5, 50.41], [-9.91, -5.34, 49.07], [-7.91, -7.25, 48.98], [-1.77, -1.29, 46.47], [-5.24, 1.8, 46.55], [-11.29, -7.0, 45.29], [-9.33, -8.84, 45.28], [-8.58, -9.47, 42.81], [-12.04, -6.38, 42.82], [-9.93, -5.36, 41.57], [-7.97, -7.2, 41.56], [-1.81, -1.27, 39.09], [-5.26, 1.82, 39.1], [-11.29, -7.0, 37.85], [-9.33, -8.84, 37.84], [-8.58, -9.47, 35.37], [-12.04, -6.38, 35.38], [-9.85, -5.44, 34.21], [-7.89, -7.24, 33.99], [-1.77, -1.39, 31.46], [-5.58, 1.52, 31.88], [-3.69, 2.77, 30.6], [-9.5, -8.6, 30.59]], "largest_force_eV_per_A": 0.066}, "notes_on_the_results": {"warnings": ["Alone, the slab of FeP₂ has states deep in its gap, as a face that isn't fully reconstructed does. Its bare levels, the dipole and the work may therefore be far from a real surface's, and so may the line-up where the crystals hardly bond.", "The joined cell has next to no gap in r²SCAN, so the offsets depend on how the states there are filled."]}, "run_times": ["structure search with the learned potential PET-MAD and D3 (240 atoms): 431 s on 16 vCPUs (AMD EPYC).", "r²SCAN+rVV10 potentials and edges of a bulk crystal in our DFT code, 2 runs (4 to 6 atoms): 6 to 7 s each on 16 vCPUs (AMD EPYC).", "HSE06 band edges of a bulk crystal in our DFT code, 2 runs (4 to 6 atoms): 6 to 26 s each on 16 vCPUs (AMD EPYC, Intel Xeon).", "r²SCAN+rVV10 relaxation of a slab in our DFT code, 3 runs (72 to 240 atoms): 51 to 1,250 s each on 16 vCPUs (AMD EPYC).", "r²SCAN+rVV10 single point of a slab in our DFT code, 3 runs (72 to 240 atoms): 157 to 689 s each on 16 vCPUs (Intel Xeon)."]}